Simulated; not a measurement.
{"material": "F-43m InP(110) on P-43m Cu₃VS₄(110)", "family": "junctions of semiconductors and insulators", "design": {"substrate": "Cu3VS4", "film": "InP", "fit": 1}, "method": "One abrupt interface between two stoichiometric slabs in vacuum, at 0 K, with the film strained to the substrate. Indices are on the axes of each space group's standard setting. Each crystal was relaxed beforehand in r²SCAN+rVV10 in VASP. The learned potential PET-MAD ranked its faces and endings, and with D3 chose the arrangement, and but for magnetic metals and some other magnets set the film's thinning and inner displacements and each slab's far face, which DFT holds as they are. r²SCAN+rVV10 in our DFT code (PAW, 480 eV, dipole correction) relaxed up to 6 Å on each side of the interface, and the same atoms of each slab alone, for up to three pairs of endings. The values are those of the pair with the highest work of separation less the cost of its two cuts, which is the potential's less what the bare slabs gain in DFT. Band edges are those of the unstrained bulk crystals in HSE06, plus any spin–orbit shift from r²SCAN in VASP, lined up by the atoms' potentials in each slab's middle, and followed to the interface along any field there.", "check_against_measurements": {"summary": "The valence offsets were compared with published measurements on 103 pairs, whatever face was measured, and the conduction offsets on 40, many of them derived from measured gaps. They were 0.91 and 0.93 eV off (root mean square). Half of the valence offsets were within 0.38 eV, but 19 missed by over 1 eV, and the worst by 3.9 eV. Sorted afterwards, those with a face that is said to be made neutral by a partly filled plane, or with a warning of a field, did no better than predicting no change, and those with a gap of over 6 eV were about 1.2 eV off. The work and the dipole are unchecked. About a fifth of the library was added after this comparison: most of its magnets, ordered alloys and semimetals, every crystal of over 24 atoms, and those with Pr, Nd or a noble gas.", "properties": {"valence offset": {"bar": "missed, with a mean error in a change of 0.92 eV, against a bar of 0.35 and 1.76 for predicting no change", "least_change_taken_as_resolved": "0.95 eV"}, "conduction offset": {"bar": "missed, with a mean error in a change of 0.70 eV, against a bar of 0.35 and 1.42 for predicting no change", "least_change_taken_as_resolved": "0.95 eV"}}}, "known_limit": "Our DFT code often warns that a k-mesh, which is shifted off Γ, lacks the crystal's symmetry. For 107 bulk crystals with that warning, the HSE06 gaps were within 0.1 eV of VASP's. Its effect on the slabs is untested.", "warnings": ["Nothing tests how far the two crystals would react in time, or whether this interface could be grown. Other faces, endings or oxygen contents can give very different values."], "caution": "Some of these results are doubtful; see the notes after them.", "substrate": {"formula": "Cu3VS4", "space_group": "P-43m", "lattice_lengths_A": [5.342, 5.342, 5.342], "face": "(110)", "cells_in_the_ending": 1, "outer_planes_before_relaxing": "CuS, CuVS₂ at 1.9 Å (the cut goes through a plane of Cu₂S₂, and leaves it partly filled, with CuS)", "on_the_relaxed_bare_face": "each element's outermost atom lies at a depth of 0.0 Å for S, 0.3 Å for Cu and 1.7 Å for V", "hse06_gap_eV": 2.0, "r2scan_rvv10_gap_without_spin_orbit_coupling_eV": 1.19, "spin_orbit_coupling_included": true, "bare_ionisation_energy_eV": 6.38, "bare_electron_affinity_eV": 4.38}, "film": {"formula": "InP", "space_group": "F-43m", "lattice_lengths_A": [5.886, 5.886, 5.886], "face": "(110)", "cells_in_the_ending": 1, "outer_planes_before_relaxing": "InP, InP at 2.1 Å", "on_the_relaxed_bare_face": "each element's outermost atom lies at a depth of 0.0 Å for P and 0.6 Å for In", "note": "The lattice lengths are the unstrained crystal's, and the bare levels the strained film's.", "hse06_gap_eV": 1.38, "r2scan_rvv10_gap_without_spin_orbit_coupling_eV": 1.06, "spin_orbit_coupling_included": true, "bare_ionisation_energy_eV": 5.73, "bare_electron_affinity_eV": 4.35}, "fit": "3 cells of InP(110) on 2 of Cu₃VS₄(110), with [1-1-2] along [1-10], in 80.7 Å² and 162 atoms; the film is strained by +4.8% and +4.8% in the plane and −2.8% along its normal", "values": {"valence_offset_eV": 0.02, "conduction_offset_eV": -0.6, "work_of_separation_J_per_m2": 0.83, "shortest_distance_across_A": 2.19, "interface_dipole_eV": -0.62, "alignment": "between types I and II, as the two valence edges are nearly level"}, "standard_errors": {}, "definitions": {"valence_offset_eV": "The film's valence edge less the substrate's.", "conduction_offset_eV": "The film's conduction edge less the substrate's.", "work_of_separation_J_per_m2": "The energy to part the interface into two relaxed slabs, with the film still strained.", "shortest_distance_across_A": "The shortest distance between an atom of the substrate and one of the film.", "interface_dipole_eV": "How far joining raises the film's levels against the substrate's, from where a common vacuum level puts them."}, "search": ["the learned potential PET-MAD, with D3's dispersion, relaxed 32 placings, and has a work of separation of 0.84 J/m² for this one", "Cu₃VS₄ ends, before relaxing and in one cell of its face, in CuS, CuVS₂ at 1.9 Å (the cut goes through a plane of Cu₂S₂, and leaves it partly filled, with CuS)", "InP ends, before relaxing and in one cell of its face, in InP, InP at 2.1 Å"], "other_endings": [], "bonding": "shortest distance across 2.19 Å (P–Cu, the film's atom first); contacts within 1.17 times their covalent radii and 0.7 Å of both atoms' shortest: P–Cu 2.5 per nm² at 2.19–2.20 Å, In–S 2.5 per nm² at 2.55–2.87 Å", "structure": {"cell_A": [[0.0, 7.555, 0.0], [-10.684, 0.0, 0.0], [0.0, 0.0, 60.48]], "symbols": "Cu S Cu V S S S Cu Cu S Cu V S S S Cu Cu S Cu V S S S Cu Cu S Cu V S S S Cu Cu S Cu V S S S Cu Cu S Cu V S S S Cu Cu S Cu V S S S Cu Cu S Cu V S S S Cu Cu S Cu V S S S Cu Cu S Cu V S S S Cu Cu S Cu V S S S Cu Cu S Cu V S S S Cu In P In P In P In P In P In P In P In P In P In P In P In P In P In P In P In P In P In P In P In P In P In P In P In P In P In P In P In P In P In P In P In P In P", "substrate_atoms": 96, "positions_from_the_learned_potential_A": [[-2.44, 1.99, 8.25], [-1.39, 0.12, 7.88], [-5.34, 0.02, 9.7], [-2.67, 7.54, 9.69], [-3.98, 1.86, 9.78], [-3.92, 5.79, 9.66], [-1.4, 7.52, 11.5], [-2.71, 5.66, 11.58], [-2.65, 1.87, 11.62], [-1.4, 3.78, 11.7], [-5.34, 3.78, 13.5], [-2.67, 3.78, 13.5], [-3.95, 5.58, 13.5], [-3.95, 1.98, 13.5], [-1.4, 3.78, 15.3], [-2.67, 1.89, 15.39], [-2.67, 5.67, 15.39], [-1.4, 0.0, 15.47], [-5.34, 0.0, 17.28], [-2.67, 0.0, 17.28], [-3.95, 1.8, 17.28], [-3.95, 5.75, 17.28], [-1.4, 0.0, 19.08], [-2.67, 5.67, 19.17], [-2.67, 1.89, 19.17], [-1.4, 3.78, 19.25], [-5.34, 3.78, 21.05], [-2.67, 3.78, 21.05], [-3.95, 5.58, 21.05], [-3.95, 1.98, 21.05], [-1.4, 3.78, 22.86], [-2.67, 1.89, 22.94], [-2.67, 5.67, 22.94], [-1.4, 0.0, 23.03], [-5.33, 0.07, 24.83], [-2.67, 0.04, 24.84], [-3.92, 1.85, 24.87], [-3.96, 5.8, 24.8], [-1.4, 0.01, 26.64], [-2.72, 5.69, 26.68], [-2.61, 1.97, 26.78], [-1.36, 3.88, 26.8], [-5.08, 3.54, 28.15], [-2.54, 3.99, 28.67], [-4.05, 5.54, 28.51], [-3.54, 2.02, 28.9], [-1.15, 4.77, 30.17], [-4.56, 3.22, 30.58], [-7.78, 1.99, 8.25], [-6.73, 0.12, 7.88], [-0.0, 0.02, 9.7], [-8.02, 7.54, 9.69], [-9.32, 1.86, 9.78], [-9.26, 5.79, 9.66], [-6.74, 7.52, 11.5], [-8.06, 5.66, 11.58], [-7.99, 1.87, 11.62], [-6.74, 3.78, 11.7], [0.0, 3.78, 13.5], [-8.01, 3.78, 13.5], [-9.29, 5.58, 13.5], [-9.29, 1.98, 13.5], [-6.74, 3.78, 15.3], [-8.01, 1.89, 15.39], [-8.01, 5.67, 15.39], [-6.74, 0.0, 15.47], [0.0, 0.0, 17.28], [-8.01, 0.0, 17.28], [-9.29, 1.8, 17.28], [-9.29, 5.75, 17.28], [-6.74, 0.0, 19.08], [-8.01, 5.67, 19.17], [-8.01, 1.89, 19.17], [-6.74, 3.78, 19.25], [0.0, 3.78, 21.05], [-8.01, 3.78, 21.05], [-9.29, 5.58, 21.05], [-9.29, 1.98, 21.05], [-6.74, 3.78, 22.86], [-8.01, 1.89, 22.94], [-8.01, 5.67, 22.94], [-6.74, 0.0, 23.03], [-10.68, 7.47, 24.84], [-8.01, 7.52, 24.83], [-9.33, 1.74, 24.79], [-9.25, 5.69, 24.87], [-6.73, 7.55, 26.62], [-7.87, 5.59, 26.73], [-8.12, 1.82, 26.68], [-6.73, 3.61, 26.72], [-10.53, 4.03, 28.51], [-7.92, 3.58, 28.6], [-8.86, 5.57, 28.77], [-9.41, 2.05, 28.51], [-6.82, 3.08, 30.49], [-7.56, 5.23, 30.58], [-8.28, 1.09, 51.97], [-7.19, 6.41, 52.6], [-8.05, 5.19, 50.49], [-7.11, 2.74, 50.44], [-8.05, 1.42, 48.38], [-7.13, 6.5, 48.43], [-8.04, 5.21, 46.39], [-7.11, 2.75, 46.39], [-8.04, 1.44, 44.37], [-7.11, 6.52, 44.37], [-8.04, 5.21, 42.34], [-7.11, 2.75, 42.34], [-8.04, 1.44, 40.32], [-7.11, 6.52, 40.32], [-8.04, 5.21, 38.3], [-7.11, 2.75, 38.3], [-8.08, 1.43, 36.3], [-7.12, 6.52, 36.27], [-8.07, 5.24, 34.22], [-7.16, 2.77, 34.3], [-8.17, 1.46, 32.36], [-7.11, 6.61, 32.21], [-1.16, 3.61, 51.97], [-0.06, 1.38, 52.6], [-0.93, 0.16, 50.49], [-10.67, 5.26, 50.44], [-0.92, 3.94, 48.38], [-0.01, 1.46, 48.43], [-0.92, 0.18, 46.39], [-10.68, 5.26, 46.39], [-0.92, 3.96, 44.37], [-10.68, 1.49, 44.37], [-0.92, 0.18, 42.34], [-10.68, 5.26, 42.34], [-0.92, 3.96, 40.32], [-10.68, 1.49, 40.32], [-0.92, 0.18, 38.3], [-10.68, 5.26, 38.3], [-0.9, 3.95, 36.27], [-0.02, 1.46, 36.25], [-0.81, 0.19, 34.12], [-10.68, 5.25, 34.2], [-1.01, 3.65, 32.46], [-0.01, 1.35, 31.98], [-4.72, 6.13, 51.97], [-3.63, 3.9, 52.6], [-4.49, 2.67, 50.49], [-3.55, 0.22, 50.44], [-4.49, 6.46, 48.38], [-3.57, 3.98, 48.43], [-4.48, 2.7, 46.39], [-3.55, 0.23, 46.39], [-4.48, 6.47, 44.37], [-3.55, 4.01, 44.37], [-4.48, 2.7, 42.34], [-3.55, 0.23, 42.34], [-4.48, 6.47, 40.32], [-3.55, 4.01, 40.32], [-4.48, 2.7, 38.3], [-3.55, 0.23, 38.3], [-4.47, 6.47, 36.31], [-3.54, 4.0, 36.31], [-4.57, 2.64, 34.35], [-3.49, 0.26, 34.28], [-4.66, 6.21, 32.72], [-3.61, 3.94, 32.42]], "relaxed_positions_A": [[-2.44, 1.99, 8.25], [-1.39, 0.12, 7.88], [-5.34, 0.02, 9.7], [-2.67, 7.54, 9.69], [-3.98, 1.86, 9.78], [-3.92, 5.79, 9.66], [-1.4, 7.52, 11.5], [-2.71, 5.66, 11.58], [-2.65, 1.87, 11.62], [-1.4, 3.78, 11.7], [-5.34, 3.78, 13.5], [-2.67, 3.78, 13.5], [-3.95, 5.58, 13.5], [-3.95, 1.98, 13.5], [-1.4, 3.78, 15.3], [-2.67, 1.89, 15.39], [-2.67, 5.67, 15.39], [-1.4, 0.0, 15.47], [-5.34, 0.0, 17.28], [-2.67, 0.0, 17.28], [-3.95, 1.8, 17.28], [-3.95, 5.75, 17.28], [-1.4, 0.0, 19.08], [-2.67, 5.67, 19.17], [-2.67, 1.89, 19.17], [-1.4, 3.78, 19.25], [-5.34, 3.78, 21.05], [-2.67, 3.78, 21.05], [-3.95, 5.58, 21.05], [-3.95, 1.98, 21.05], [-1.4, 3.78, 22.86], [-2.67, 1.89, 22.94], [-2.67, 5.67, 22.94], [-1.4, 0.0, 23.03], [-5.33, 0.07, 24.82], [-2.67, 0.03, 24.84], [-3.91, 1.85, 24.86], [-3.97, 5.8, 24.8], [-1.4, 0.02, 26.63], [-2.73, 5.69, 26.68], [-2.56, 1.98, 26.74], [-1.36, 3.9, 26.78], [-5.09, 3.62, 28.18], [-2.53, 4.01, 28.68], [-4.03, 5.58, 28.51], [-3.58, 2.05, 28.83], [-1.14, 4.76, 30.19], [-4.57, 3.16, 30.57], [-7.78, 1.99, 8.25], [-6.73, 0.12, 7.88], [0.0, 0.02, 9.7], [-8.02, 7.54, 9.69], [-9.32, 1.86, 9.78], [-9.26, 5.79, 9.66], [-6.74, 7.52, 11.5], [-8.06, 5.66, 11.58], [-7.99, 1.87, 11.62], [-6.74, 3.78, 11.7], [0.0, 3.78, 13.5], [-8.01, 3.78, 13.5], [-9.29, 5.58, 13.5], [-9.29, 1.98, 13.5], [-6.74, 3.78, 15.3], [-8.01, 1.89, 15.39], [-8.01, 5.67, 15.39], [-6.74, 0.0, 15.47], [0.0, 0.0, 17.28], [-8.01, 0.0, 17.28], [-9.29, 1.8, 17.28], [-9.29, 5.75, 17.28], [-6.74, 0.0, 19.08], [-8.01, 5.67, 19.17], [-8.01, 1.89, 19.17], [-6.74, 3.78, 19.25], [0.0, 3.78, 21.05], [-8.01, 3.78, 21.05], [-9.29, 5.58, 21.05], [-9.29, 1.98, 21.05], [-6.74, 3.78, 22.86], [-8.01, 1.89, 22.94], [-8.01, 5.67, 22.94], [-6.74, 0.0, 23.03], [-10.68, 7.47, 24.83], [-8.01, 7.52, 24.83], [-9.32, 1.74, 24.8], [-9.25, 5.69, 24.87], [-6.72, 7.54, 26.62], [-7.84, 5.58, 26.71], [-8.12, 1.8, 26.7], [-6.72, 3.59, 26.72], [-10.54, 4.02, 28.52], [-7.92, 3.57, 28.6], [-8.87, 5.57, 28.74], [-9.42, 2.04, 28.52], [-6.84, 3.17, 30.52], [-7.62, 5.26, 30.56], [-8.29, 1.1, 51.99], [-7.2, 6.42, 52.61], [-8.06, 5.2, 50.51], [-7.12, 2.75, 50.45], [-8.06, 1.43, 48.39], [-7.14, 6.5, 48.44], [-8.05, 5.22, 46.4], [-7.13, 2.75, 46.4], [-8.05, 1.44, 44.38], [-7.13, 6.53, 44.38], [-8.05, 5.22, 42.36], [-7.13, 2.75, 42.36], [-8.05, 1.44, 40.34], [-7.13, 6.53, 40.34], [-8.05, 5.22, 38.32], [-7.13, 2.75, 38.32], [-8.1, 1.44, 36.32], [-7.13, 6.54, 36.28], [-8.08, 5.26, 34.23], [-7.18, 2.79, 34.31], [-8.22, 1.47, 32.38], [-7.14, 6.63, 32.21], [-1.17, 3.62, 51.99], [-0.08, 1.38, 52.61], [-0.94, 0.16, 50.51], [-10.68, 5.27, 50.45], [-0.94, 3.95, 48.39], [-0.02, 1.46, 48.44], [-0.93, 0.18, 46.4], [-10.69, 5.27, 46.4], [-0.93, 3.96, 44.38], [-10.69, 1.49, 44.38], [-0.93, 0.18, 42.36], [-10.69, 5.27, 42.36], [-0.93, 3.96, 40.34], [-10.69, 1.49, 40.34], [-0.93, 0.18, 38.32], [-10.69, 5.27, 38.32], [-0.91, 3.96, 36.28], [-0.03, 1.46, 36.26], [-0.83, 0.19, 34.13], [-10.7, 5.24, 34.21], [-1.05, 3.63, 32.47], [-0.06, 1.33, 31.97], [-4.73, 6.14, 51.99], [-3.64, 3.9, 52.61], [-4.5, 2.68, 50.51], [-3.56, 0.23, 50.45], [-4.5, 6.46, 48.39], [-3.58, 3.98, 48.44], [-4.49, 2.7, 46.4], [-3.56, 0.23, 46.4], [-4.49, 6.48, 44.38], [-3.56, 4.01, 44.38], [-4.49, 2.7, 42.36], [-3.56, 0.23, 42.36], [-4.49, 6.48, 40.34], [-3.56, 4.01, 40.34], [-4.49, 2.7, 38.32], [-3.56, 0.23, 38.32], [-4.48, 6.47, 36.31], [-3.56, 4.0, 36.32], [-4.59, 2.66, 34.37], [-3.51, 0.27, 34.28], [-4.68, 6.23, 32.71], [-3.65, 3.94, 32.41]], "largest_force_eV_per_A": 0.014}, "notes_on_the_results": {"warnings": ["Cu₃VS₄'s bare levels, and so the dipole, are those of its partly filled plane, and may be far from a real surface's. So may the line-up, where the crystals hardly bond.", "The joined cell has rearranged, moving an atom of Cu in Cu₃VS₄ by 3.1 Å, and another search could end elsewhere.", "Alone, the slab of Cu₃VS₄ has rearranged, moving an atom of Cu by 3.6 Å. Its bare levels are that slab's, and the work is measured against it."]}, "run_times": ["structure search with the learned potential PET-MAD and D3 (162 atoms): 347 s on 16 vCPUs (AMD EPYC).", "r²SCAN+rVV10 potentials and edges of a bulk crystal in our DFT code, 2 runs (2 to 8 atoms): 8 to 13 s each on 16 vCPUs (AMD EPYC, Intel Xeon).", "HSE06 band edges of a bulk crystal in our DFT code, 2 runs (2 to 8 atoms): 13 to 19 s each on 16 vCPUs (AMD EPYC, Intel Xeon).", "r²SCAN+rVV10 relaxation of a slab in our DFT code, 3 runs (66 to 162 atoms): 96 to 505 s each on 16 vCPUs (Intel Xeon).", "r²SCAN+rVV10 single point of a slab in our DFT code, 3 runs (66 to 162 atoms): 45 to 343 s each on 16 vCPUs (Intel Xeon)."]}